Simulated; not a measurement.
{"material": "P-6m2 TaN(10-10) on P2₁2₁2₁ BaSiO₃(001)", "family": "metals on semiconductors and insulators", "design": {"substrate": "BaSiO3", "film": "TaN P-6m2", "fit": 1}, "method": "One abrupt interface between two stoichiometric slabs in vacuum, at 0 K, with the film strained to the substrate. Each crystal was relaxed beforehand in r²SCAN+rVV10 in VASP. The learned potential PET-MAD ranked its faces and endings, and with D3 chose the arrangement, and but for a ferromagnet set the film's thinning and inner displacements and each slab's far face, which DFT holds as they are. r²SCAN+rVV10 in our DFT code (PAW, 480 eV, dipole correction) relaxed up to 6 Å on each side of the interface, and the same atoms of each slab alone, for up to three pairs of endings. The values are those of the pair with the highest work of separation less what its two cuts cost in the potential. Band edges are those of the unstrained bulk crystals in HSE06, plus any spin–orbit shift from r²SCAN in VASP, lined up by the atoms' potentials in each slab's middle, and followed to the interface along any field there.", "check_against_measurements": {"summary": "The barriers were compared with published measurements on 249 pairs, whatever face was measured and with a pair's two barriers related by its measured gap, and were 0.45 eV off for electrons and 0.53 for holes (root mean square), with the largest misses on wide gaps. Their differences between two substrates under one metal beat predicting none, though for electrons only narrowly without the gaps of over 5 eV, but those between two metals on one substrate didn't: they were 0.44 eV off against 0.38, though 70% of those measured at 0.2 eV or more had the right sign. The works were compared with those of 62 pairs, mostly from liquid drops on ceramics or glass and then raised by 28% (the median by which the solid metals' calculated surface energies exceed their liquids' measured surface tensions), and were 0.76 J/m² too high on average, most of all on nitrides, SiC and diamond, and their differences were worse than predicting none (1.04 against 0.54 J/m²). The dipole is unchecked. Where two metals' barriers were calculated to differ by 0.65 eV or more, the measured difference was typically a third of that, so a ranking of metals is the calculation's, and may not hold in real contacts. The 25 electron barriers that were calculated at 0.6 eV or less, with 1.5 eV or more for holes, were 0.5 eV too low on average. About a fifth of the library was added after this comparison: most of its magnets, ordered alloys and semimetals, every crystal of over 24 atoms, and those with Pr, Nd or a noble gas. Eleven electron barriers with those metals, seven of them Cr's, were then 0.77 eV off, or 0.43 without Cr on BN, which was 2.2 eV too low. Three more were stopped unfinished.", "properties": {"electron barrier": {"bar": "missed, with an error in a change of substrate of 0.63 eV, against a bar of 0.40 and 1.31 for predicting no change", "least_change_taken_as_resolved": "0.65 eV"}, "hole barrier": {"bar": "missed, with an error in a change of substrate of 0.80 eV, against a bar of 0.40 and 1.71 for predicting no change", "least_change_taken_as_resolved": "0.8 eV"}}, "failed": {"a barrier's change between two metals on one substrate": "an error of 0.44 eV, against a bar of 0.40 and 0.38 for predicting no change", "work of separation": "an error in a change of 1.04 J/m², against a bar of 0.45 and 0.54 for predicting no change"}}, "known_limit": "Against measurements of liquid metals on crystals with a gap, this method's works of separation did worse than predicting no change. They are those of ideal, clean faces, and can be many times the measured ones, above all on diamond, SiC and nitrides.", "warnings": ["Nothing tests whether the two crystals would react, or whether this interface could be grown. Other faces, endings or oxygen contents can give very different values."], "substrate": {"formula": "BaSiO3", "space_group": "P2_12_12_1", "lattice_lengths_A": [4.569, 5.577, 12.419], "face": "(001)", "cells_in_the_ending": 1, "outer_planes_before_relaxing": "O, Ba at 0.3 Å, SiO at 1.0 Å, O at 1.5 Å", "hse06_gap_eV": 6.46, "spin_orbit_coupling_included": true, "bare_ionisation_energy_eV": 6.37, "bare_electron_affinity_eV": -0.09}, "film": {"formula": "TaN", "space_group": "P-6m2", "lattice_lengths_A": [2.931, 2.931, 2.881], "face": "(10-10)", "cells_in_the_ending": 1, "outer_planes_before_relaxing": "N, Ta at 0.8 Å, N at 2.5 Å", "bare_work_function_eV": 5.38}, "fit": "6 cells of TaN(10-10) on 2 of BaSiO₃(001), with [0001] along [010], in 51.0 Å² and 120 atoms; the film is strained by +4.0% and −3.2% in the plane and −0.3% along its normal", "values": {"electron_barrier_eV": 2.48, "hole_barrier_eV": 3.98, "work_of_separation_J_per_m2": 0.93, "shortest_distance_across_A": 1.96, "interface_dipole_eV": 3.0}, "standard_errors": {}, "definitions": {"electron_barrier_eV": "The substrate's conduction edge less the Fermi level.", "hole_barrier_eV": "The Fermi level less the substrate's valence edge.", "work_of_separation_J_per_m2": "The energy to part the interface into two relaxed slabs, with the film still strained.", "shortest_distance_across_A": "The shortest distance between an atom of the substrate and one of the film.", "interface_dipole_eV": "How far joining raises the film's levels against the substrate's, from where a common vacuum level puts them."}, "search": ["the learned potential PET-MAD, with D3's dispersion, relaxed 32 placings, and has a work of separation of 1.08 J/m² for this one", "BaSiO₃ ends, before relaxing and in one cell of its face, in O, Ba at 0.3 Å, SiO at 1.0 Å, O at 1.5 Å", "TaN ends, before relaxing and in one cell of its face, in N, Ta at 0.8 Å, N at 2.5 Å"], "other_endings": [], "bonding": "shortest distance across 1.96 Å (Ta–O, the film's atom first); contacts within 1.17 times their covalent radii and 0.7 Å of both atoms' shortest: Ta–O 2.0 per nm² at 1.96 Å, N–Ba 5.9 per nm² at 2.88–3.30 Å, Ta–Ba 2.0 per nm² at 3.51 Å", "structure": {"cell_A": [[0.0, 5.577, 0.0], [-9.139, 0.0, 0.0], [0.0, 0.0, 43.2]], "symbols": "O Ba O Si O O Si O Ba O O Ba O Si O O Si O Ba O O Ba O Si O O Si O Ba O O Ba O Si O O Si O Ba O O Ba O Si O O Si O Ba O O Ba O Si O O Si O Ba O Ta N Ta N Ta N Ta N Ta N Ta N Ta N Ta N Ta N Ta N Ta N Ta N Ta N Ta N Ta N Ta N Ta N Ta N Ta N Ta N Ta N Ta N Ta N Ta N Ta N Ta N Ta N Ta N Ta N Ta N", "substrate_atoms": 60, "positions_from_the_learned_potential_A": [[-1.1, 2.27, 6.77], [-3.31, 3.79, 7.06], [-1.1, 5.15, 7.56], [-0.8, 1.13, 7.83], [-3.73, 1.17, 8.21], [-1.44, 1.52, 9.34], [-3.07, 1.66, 9.65], [-3.36, 3.23, 9.84], [-1.02, 4.53, 10.51], [-3.41, 0.66, 10.86], [-1.16, 3.43, 12.89], [-3.52, 1.76, 13.22], [-1.17, 0.45, 13.8], [-1.47, 4.47, 14.07], [-3.09, 4.36, 14.44], [-0.81, 4.01, 15.53], [-3.76, 3.89, 15.89], [-3.46, 2.34, 16.16], [-1.23, 1.03, 16.75], [-3.44, 4.94, 17.07], [-1.03, 2.09, 19.09], [-3.34, 3.73, 19.37], [-1.12, 5.08, 20.05], [-0.76, 1.04, 20.26], [-3.78, 0.91, 20.97], [-1.41, 1.65, 21.66], [-2.97, 1.7, 22.15], [-3.4, 3.22, 22.23], [-1.02, 4.3, 22.91], [-2.93, 0.82, 23.5], [-5.67, 2.27, 6.77], [-7.88, 3.79, 7.06], [-5.67, 5.15, 7.56], [-5.37, 1.13, 7.83], [-8.3, 1.17, 8.21], [-6.01, 1.52, 9.34], [-7.64, 1.66, 9.65], [-7.93, 3.23, 9.84], [-5.59, 4.53, 10.51], [-7.98, 0.66, 10.86], [-5.73, 3.43, 12.89], [-8.08, 1.76, 13.22], [-5.74, 0.45, 13.8], [-6.04, 4.47, 14.07], [-7.66, 4.36, 14.44], [-5.38, 4.01, 15.53], [-8.33, 3.89, 15.89], [-8.03, 2.34, 16.16], [-5.8, 1.03, 16.75], [-8.01, 4.94, 17.07], [-5.61, 2.0, 19.35], [-7.88, 3.74, 19.35], [-5.69, 4.96, 20.18], [-5.38, 0.92, 20.5], [-8.29, 1.08, 20.7], [-6.11, 1.3, 21.99], [-7.71, 1.69, 22.12], [-7.86, 3.28, 22.16], [-5.56, 4.31, 23.06], [-8.41, 0.91, 23.37], [-2.61, 3.76, 36.43], [-4.13, 5.15, 35.62], [-4.13, 3.76, 33.93], [-5.66, 5.15, 33.09], [-2.61, 3.76, 31.4], [-4.13, 5.15, 30.56], [-4.1, 3.76, 28.86], [-5.66, 5.18, 28.05], [-5.66, 3.78, 26.35], [-4.19, 5.15, 25.61], [-8.7, 3.76, 36.43], [-1.09, 5.15, 35.62], [-1.08, 3.76, 33.93], [-2.61, 5.15, 33.09], [-8.7, 3.76, 31.4], [-1.08, 5.15, 30.56], [-1.08, 3.76, 28.86], [-2.6, 5.12, 28.08], [-2.6, 3.8, 26.34], [-1.07, 5.21, 25.56], [-5.65, 3.76, 36.43], [-7.18, 5.15, 35.62], [-7.18, 3.76, 33.93], [-8.7, 5.15, 33.09], [-5.66, 3.76, 31.4], [-7.18, 5.15, 30.56], [-7.21, 3.76, 28.87], [-8.7, 5.12, 28.1], [-8.71, 3.81, 26.35], [-7.14, 5.17, 25.59], [-2.61, 0.97, 36.43], [-4.13, 2.36, 35.62], [-4.13, 0.97, 33.93], [-5.66, 2.36, 33.09], [-2.61, 0.97, 31.4], [-4.13, 2.37, 30.56], [-4.1, 0.97, 28.85], [-5.66, 2.35, 28.04], [-5.65, 0.99, 26.33], [-4.18, 2.42, 25.6], [-8.7, 0.97, 36.43], [-1.09, 2.36, 35.62], [-1.08, 0.97, 33.93], [-2.61, 2.36, 33.09], [-8.7, 0.97, 31.4], [-1.08, 2.37, 30.56], [-1.08, 0.97, 28.83], [-2.59, 2.38, 28.05], [-2.72, 1.02, 25.46], [-1.08, 2.46, 25.44], [-5.65, 0.97, 36.43], [-7.18, 2.36, 35.62], [-7.18, 0.97, 33.93], [-8.7, 2.36, 33.09], [-5.66, 0.97, 31.4], [-7.18, 2.37, 30.56], [-7.21, 0.97, 28.86], [-8.71, 2.39, 28.06], [-8.59, 1.04, 25.35], [-7.13, 2.42, 25.58]], "relaxed_positions_A": [[-1.1, 2.27, 6.77], [-3.31, 3.79, 7.06], [-1.1, 5.15, 7.56], [-0.8, 1.13, 7.83], [-3.73, 1.17, 8.21], [-1.44, 1.52, 9.34], [-3.07, 1.66, 9.65], [-3.36, 3.23, 9.84], [-1.02, 4.53, 10.51], [-3.41, 0.66, 10.86], [-1.16, 3.43, 12.89], [-3.52, 1.76, 13.22], [-1.17, 0.45, 13.8], [-1.47, 4.47, 14.07], [-3.09, 4.36, 14.44], [-0.81, 4.01, 15.53], [-3.76, 3.89, 15.89], [-3.46, 2.34, 16.16], [-1.23, 1.03, 16.75], [-3.44, 4.94, 17.07], [-1.07, 2.11, 19.1], [-3.4, 3.78, 19.43], [-1.2, 5.1, 20.03], [-0.85, 1.07, 20.29], [-3.84, 1.23, 20.56], [-1.53, 1.6, 21.7], [-3.16, 1.59, 22.05], [-3.5, 3.14, 22.3], [-1.25, 4.38, 22.9], [-3.43, 0.42, 23.06], [-5.67, 2.27, 6.77], [-7.88, 3.79, 7.06], [-5.67, 5.15, 7.56], [-5.37, 1.13, 7.83], [-8.3, 1.17, 8.21], [-6.01, 1.52, 9.34], [-7.64, 1.66, 9.65], [-7.93, 3.23, 9.84], [-5.59, 4.53, 10.51], [-7.98, 0.66, 10.86], [-5.73, 3.43, 12.89], [-8.08, 1.76, 13.22], [-5.74, 0.45, 13.8], [-6.04, 4.47, 14.07], [-7.66, 4.36, 14.44], [-5.38, 4.01, 15.53], [-8.33, 3.89, 15.89], [-8.03, 2.34, 16.16], [-5.8, 1.03, 16.75], [-8.01, 4.94, 17.07], [-5.89, 2.05, 19.17], [-7.96, 3.81, 19.42], [-5.72, 5.04, 20.11], [-5.48, 1.03, 20.33], [-8.38, 1.09, 20.75], [-6.13, 1.44, 21.85], [-7.73, 1.74, 22.12], [-7.98, 3.31, 22.22], [-5.55, 4.45, 23.01], [-8.24, 0.87, 23.42], [-2.34, 3.74, 36.51], [-3.87, 5.13, 35.7], [-3.87, 3.74, 34.0], [-5.39, 5.13, 33.17], [-2.34, 3.74, 31.48], [-3.87, 5.13, 30.64], [-3.86, 3.74, 28.95], [-5.41, 5.15, 28.13], [-5.38, 3.73, 26.45], [-3.89, 5.11, 25.78], [-8.44, 3.74, 36.51], [-0.82, 5.13, 35.7], [-0.82, 3.74, 34.0], [-2.35, 5.13, 33.17], [-8.44, 3.74, 31.48], [-0.82, 5.13, 30.64], [-0.8, 3.74, 28.97], [-2.32, 5.15, 28.1], [-2.36, 3.73, 26.4], [-0.81, 5.13, 25.65], [-5.39, 3.74, 36.51], [-6.91, 5.13, 35.7], [-6.91, 3.74, 34.0], [-8.44, 5.13, 33.17], [-5.39, 3.74, 31.48], [-6.91, 5.13, 30.64], [-6.94, 3.74, 28.98], [-8.44, 5.07, 28.19], [-8.44, 3.75, 26.48], [-6.89, 5.12, 25.7], [-2.34, 0.95, 36.51], [-3.87, 2.34, 35.7], [-3.87, 0.95, 34.0], [-5.39, 2.34, 33.17], [-2.34, 0.95, 31.48], [-3.87, 2.34, 30.64], [-3.86, 0.95, 28.94], [-5.41, 2.33, 28.13], [-5.36, 0.95, 26.41], [-3.88, 2.34, 25.77], [-8.44, 0.95, 36.51], [-0.82, 2.34, 35.7], [-0.82, 0.95, 34.0], [-2.35, 2.34, 33.17], [-8.44, 0.95, 31.48], [-0.82, 2.34, 30.64], [-0.79, 0.95, 28.93], [-2.32, 2.33, 28.1], [-2.36, 0.95, 26.36], [-0.8, 2.37, 25.66], [-5.39, 0.95, 36.51], [-6.91, 2.34, 35.7], [-6.91, 0.95, 34.0], [-8.44, 2.34, 33.17], [-5.39, 0.95, 31.48], [-6.91, 2.34, 30.64], [-6.95, 0.95, 28.94], [-8.44, 2.41, 28.19], [-8.39, 0.98, 25.38], [-6.9, 2.37, 25.7]], "largest_force_eV_per_A": 0.07}, "run_times": ["structure search with the learned potential PET-MAD and D3 (120 atoms): 264 s on 16 vCPUs (AMD EPYC).", "r²SCAN+rVV10 potentials and edges of a bulk crystal in our DFT code (20 atoms): 14 s on 16 vCPUs (AMD EPYC).", "HSE06 band edges of a bulk crystal in our DFT code (20 atoms): 12 s on 16 vCPUs (AMD EPYC).", "r²SCAN+rVV10 relaxation of a slab in our DFT code (120 atoms): 1,291 s on 16 vCPUs (Intel Xeon).", "r²SCAN+rVV10 single point of a slab in our DFT code, 3 runs (60 to 120 atoms): 39 to 156 s each on 16 vCPUs (AMD EPYC).", "r²SCAN+rVV10 relaxation of a slab in our DFT code, 2 runs (60 atoms): 49 to 53 s each on 16 vCPUs (AMD EPYC, Intel Xeon)."]}